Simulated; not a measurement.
{"series": "Selective deposition: Ru(tmm)(CO)₃ [tricarbonyl(trimethylenemethane)ruthenium] on a layer of each inhibitor on bare Rh(111)", "what_changes": "the inhibitor", "about": "These values are gathered from the members' own records, and the series may have further members that aren't given here. A pair of members is compared in the methods that have both. The methods disagree on it if two put it in opposite orders, each by more than any stated margin, and it's otherwise too close to tell if one is within that margin. Signs are counted likewise. A percentage is null where the mean size is within the margin. Agreement between methods doesn't show that they're right.", "quantities": [{"quantity": "the whole precursor's adsorption energy on the full layer, in eV", "methods_and_checks": ["Plane-wave PAW DFT on slabs in the DFT code. Learned potentials proposed the structures, r²SCAN+rVV10 converged them, and any other method is a single point on those. Energies have no zero-point terms. Each member has the fastest of its searched reactions, by transition-state theory at 250 °C and 10 Pa, so the sort can change along the series. A product can fall back until its by-product leaves, or until a further step uses it up, which is assumed to take a second. An H atom that splits off an arriving molecule on a metal is assumed not to return. The layer is one packing in a small periodic cell, on an ideal slab, and a missing molecule repeats in every cell. A real layer has a range of gaps, and boundaries and dirt, and can spread aside to make room. A co-reactant can also change it, as by hydrolysing a silane's remaining ligands. So these numbers don't say whether a real film grows. No barrier in a layer has been checked against a measurement. Forty cases on layers were searched again, from another seed and with twice the effort. In r²SCAN+rVV10, 76 bound states moved by 0.06 eV on average (5% of the binding), and three were lower by 0.2 to 0.9 eV. 126 reactions' tops moved by 0.15 eV (13% of their mean distance from the gas's level): 12 were lower by 0.2 to 1.3 eV, and 14 higher by 0.2 to 1.0. So the fastest rate at 250 °C moved over a hundredfold on 17 of 75 faces. Both searches share their potentials and their rules for sites, and can miss the same path. These are calculated steps on ideal slabs, and no forecast of whether or where a film grows, even where the methods agree. A rule that we built on such steps called 22 of 50 published cases of selective deposition rightly (44%), where always saying “no selectivity” gets 25."], "members": [{"member": "SiMe₃(NMe₂) [(dimethylamino)trimethylsilane]", "r²SCAN+rVV10": -0.8, "rev-vdW-DF2": -0.66, "optB88-vdW": -0.92}, {"member": "aniline", "r²SCAN+rVV10": -0.8, "rev-vdW-DF2": -0.65, "optB88-vdW": -0.91}]}, {"quantity": "the energy of the fastest reaction's top on the full layer, from the reactants, in eV", "methods_and_checks": ["Plane-wave PAW DFT on slabs in the DFT code. Learned potentials proposed the structures, r²SCAN+rVV10 converged them, and any other method is a single point on those. Energies have no zero-point terms. Each member has the fastest of its searched reactions, by transition-state theory at 250 °C and 10 Pa, so the sort can change along the series. A product can fall back until its by-product leaves, or until a further step uses it up, which is assumed to take a second. An H atom that splits off an arriving molecule on a metal is assumed not to return. The layer is one packing in a small periodic cell, on an ideal slab, and a missing molecule repeats in every cell. A real layer has a range of gaps, and boundaries and dirt, and can spread aside to make room. A co-reactant can also change it, as by hydrolysing a silane's remaining ligands. So these numbers don't say whether a real film grows. No barrier in a layer has been checked against a measurement. Forty cases on layers were searched again, from another seed and with twice the effort. In r²SCAN+rVV10, 76 bound states moved by 0.06 eV on average (5% of the binding), and three were lower by 0.2 to 0.9 eV. 126 reactions' tops moved by 0.15 eV (13% of their mean distance from the gas's level): 12 were lower by 0.2 to 1.3 eV, and 14 higher by 0.2 to 1.0. So the fastest rate at 250 °C moved over a hundredfold on 17 of 75 faces. Both searches share their potentials and their rules for sites, and can miss the same path. These are calculated steps on ideal slabs, and no forecast of whether or where a film grows, even where the methods agree. A rule that we built on such steps called 22 of 50 published cases of selective deposition rightly (44%), where always saying “no selectivity” gets 25."], "members": [{"member": "SiMe₃(NMe₂) [(dimethylamino)trimethylsilane]", "note": "Ru(tmm)(CO)₃ → C₇H₅O₃Ru* + H*, by C–H scission.", "r²SCAN+rVV10": 0.38, "rev-vdW-DF2": 0.56, "optB88-vdW": 0.38}, {"member": "aniline", "note": "Ru(tmm)(CO)₃ → C₇H₅O₃Ru* + H*, by C–H scission.", "r²SCAN+rVV10": 1.16, "rev-vdW-DF2": 1.35, "optB88-vdW": 1.23}]}, {"quantity": "the whole precursor's adsorption energy on the layer with one molecule missing, in eV", "methods_and_checks": ["Plane-wave PAW DFT on slabs in the DFT code. Learned potentials proposed the structures, r²SCAN+rVV10 converged them, and any other method is a single point on those. Energies have no zero-point terms. Each member has the fastest of its searched reactions, by transition-state theory at 250 °C and 10 Pa, so the sort can change along the series. A product can fall back until its by-product leaves, or until a further step uses it up, which is assumed to take a second. An H atom that splits off an arriving molecule on a metal is assumed not to return. The layer is one packing in a small periodic cell, on an ideal slab, and a missing molecule repeats in every cell. A real layer has a range of gaps, and boundaries and dirt, and can spread aside to make room. A co-reactant can also change it, as by hydrolysing a silane's remaining ligands. So these numbers don't say whether a real film grows. No barrier in a layer has been checked against a measurement. Forty cases on layers were searched again, from another seed and with twice the effort. In r²SCAN+rVV10, 76 bound states moved by 0.06 eV on average (5% of the binding), and three were lower by 0.2 to 0.9 eV. 126 reactions' tops moved by 0.15 eV (13% of their mean distance from the gas's level): 12 were lower by 0.2 to 1.3 eV, and 14 higher by 0.2 to 1.0. So the fastest rate at 250 °C moved over a hundredfold on 17 of 75 faces. Both searches share their potentials and their rules for sites, and can miss the same path. These are calculated steps on ideal slabs, and no forecast of whether or where a film grows, even where the methods agree. A rule that we built on such steps called 22 of 50 published cases of selective deposition rightly (44%), where always saying “no selectivity” gets 25."], "members": [{"member": "SiMe₃(NMe₂) [(dimethylamino)trimethylsilane]", "r²SCAN+rVV10": -3.48, "rev-vdW-DF2": -2.84, "optB88-vdW": -2.73}, {"member": "aniline", "r²SCAN+rVV10": -0.84, "rev-vdW-DF2": -0.64, "optB88-vdW": -0.86}]}, {"quantity": "the energy of the fastest reaction's top on the layer with one molecule missing, from the reactants, in eV", "methods_and_checks": ["Plane-wave PAW DFT on slabs in the DFT code. Learned potentials proposed the structures, r²SCAN+rVV10 converged them, and any other method is a single point on those. Energies have no zero-point terms. Each member has the fastest of its searched reactions, by transition-state theory at 250 °C and 10 Pa, so the sort can change along the series. A product can fall back until its by-product leaves, or until a further step uses it up, which is assumed to take a second. An H atom that splits off an arriving molecule on a metal is assumed not to return. The layer is one packing in a small periodic cell, on an ideal slab, and a missing molecule repeats in every cell. A real layer has a range of gaps, and boundaries and dirt, and can spread aside to make room. A co-reactant can also change it, as by hydrolysing a silane's remaining ligands. So these numbers don't say whether a real film grows. No barrier in a layer has been checked against a measurement. Forty cases on layers were searched again, from another seed and with twice the effort. In r²SCAN+rVV10, 76 bound states moved by 0.06 eV on average (5% of the binding), and three were lower by 0.2 to 0.9 eV. 126 reactions' tops moved by 0.15 eV (13% of their mean distance from the gas's level): 12 were lower by 0.2 to 1.3 eV, and 14 higher by 0.2 to 1.0. So the fastest rate at 250 °C moved over a hundredfold on 17 of 75 faces. Both searches share their potentials and their rules for sites, and can miss the same path. These are calculated steps on ideal slabs, and no forecast of whether or where a film grows, even where the methods agree. A rule that we built on such steps called 22 of 50 published cases of selective deposition rightly (44%), where always saying “no selectivity” gets 25."], "members": [{"member": "SiMe₃(NMe₂) [(dimethylamino)trimethylsilane]", "note": "Ru(tmm)(CO)₃ → C₇H₅O₃Ru* + H*, by C–H scission.", "r²SCAN+rVV10": -2.91, "rev-vdW-DF2": -2.38, "optB88-vdW": -2.24}, {"member": "aniline", "note": "[C₆H₆N]* + Ru(tmm)(CO)₃ → [C₆H₆N]Ru(tmm)(CO)₂* + CO, where the inhibitor's group is in square brackets. Its top is a constrained structure, and no saddle.", "r²SCAN+rVV10": -0.45, "rev-vdW-DF2": -0.15, "optB88-vdW": -0.37}]}]}